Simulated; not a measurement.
{"material": "R-3m RbHoS₂(10-11) on Fddd Sc₂Se₃(001)", "family": "junctions of semiconductors and insulators", "design": {"substrate": "Sc2Se3", "film": "RbHoS2", "fit": 1}, "method": "One abrupt interface between two stoichiometric slabs in vacuum, at 0 K, with the film strained to the substrate. Indices are on the axes of each space group's standard setting. Each crystal was relaxed beforehand in r²SCAN+rVV10 in VASP. The learned potential PET-MAD ranked its faces and endings, and with D3 chose the arrangement, and but for magnetic metals and some other magnets set the film's thinning and inner displacements and each slab's far face, which DFT holds as they are. r²SCAN+rVV10 in our DFT code (PAW, 480 eV, dipole correction) relaxed up to 6 Å on each side of the interface, and the same atoms of each slab alone, for up to three pairs of endings. The values are those of the pair with the highest work of separation less the cost of its two cuts, which is the potential's less what the bare slabs gain in DFT. Band edges are those of the unstrained bulk crystals in HSE06, plus any spin–orbit shift from r²SCAN in VASP, lined up by the atoms' potentials in each slab's middle, and followed to the interface along any field there.", "check_against_measurements": {"summary": "The valence offsets were compared with published measurements on 103 pairs, whatever face was measured, and the conduction offsets on 40, many of them derived from measured gaps. They were 0.91 and 0.93 eV off (root mean square). Half of the valence offsets were within 0.38 eV, but 19 missed by over 1 eV, and the worst by 3.9 eV. Sorted afterwards, those with a face that is said to be made neutral by a partly filled plane, or with a warning of a field, did no better than predicting no change, and those with a gap of over 6 eV were about 1.2 eV off. The work and the dipole are unchecked. About a fifth of the library was added after this comparison: most of its magnets, ordered alloys and semimetals, every crystal of over 24 atoms, and those with Pr, Nd or a noble gas.", "properties": {"valence offset": {"bar": "missed, with a mean error in a change of 0.92 eV, against a bar of 0.35 and 1.76 for predicting no change", "least_change_taken_as_resolved": "0.95 eV"}, "conduction offset": {"bar": "missed, with a mean error in a change of 0.70 eV, against a bar of 0.35 and 1.42 for predicting no change", "least_change_taken_as_resolved": "0.95 eV"}}}, "known_limit": "Where our DFT code holds a lanthanide's 4f shell in the core, it uses pslibrary's PAW files with an added f projector. That projector was set by agreement with VASP, so a repeat in VASP isn't wholly independent. Our DFT code often warns that a k-mesh, which is shifted off Γ, lacks the crystal's symmetry. For 107 bulk crystals with that warning, the HSE06 gaps were within 0.1 eV of VASP's. Its effect on the slabs is untested.", "warnings": ["The 4f electrons of Ho are held in the core, as for a trivalent atom, by pslibrary's PAW files with an added f projector that was set by agreement with VASP.", "Nothing tests how far the two crystals would react in time, or whether this interface could be grown. Other faces, endings or oxygen contents can give very different values."], "caution": "Some of these results are doubtful; see the notes after them.", "substrate": {"formula": "Sc2Se3", "space_group": "Fddd", "lattice_lengths_A": [7.689, 10.84, 23.003], "face": "(001)", "cells_in_the_ending": 1, "outer_planes_before_relaxing": "ScSe₂, Sc₂Se₂ at 1.9 Å", "on_the_relaxed_bare_face": "each element's outermost atom lies at a depth of 0.0 Å for Se and 0.3 Å for Sc", "hse06_gap_eV": 1.25, "r2scan_rvv10_gap_without_spin_orbit_coupling_eV": 0.9, "spin_orbit_coupling_included": true, "bare_ionisation_energy_eV": 5.46, "bare_electron_affinity_eV": 4.21}, "film": {"formula": "RbHoS2", "space_group": "R-3m", "lattice_lengths_A": [4.022, 4.022, 22.815], "face": "(10-11)", "cells_in_the_ending": 2, "outer_planes_before_relaxing": "Rb, S₂ at 0.8 Å, Ho₂ at 1.7 Å, S₂ at 2.6 Å", "on_the_relaxed_bare_face": "each element's outermost atom lies at a depth of 0.0 Å for Rb, 1.0 Å for S and 2.1 Å for Ho", "note": "The lattice lengths are the unstrained crystal's, and the bare levels the strained film's.", "hse06_gap_eV": 3.16, "r2scan_rvv10_gap_without_spin_orbit_coupling_eV": 2.62, "spin_orbit_coupling_included": true, "bare_ionisation_energy_eV": 4.82, "bare_electron_affinity_eV": 1.66}, "fit": "4 cells of RbHoS₂(10-11) on 3 of Sc₂Se₃(001), with [01-1-1] along [100], in 125.0 Å² and 216 atoms; the film is strained by +4.5% and −3.3% in the plane and −0.1% along its normal", "values": {"valence_offset_eV": -1.07, "conduction_offset_eV": 0.83, "work_of_separation_J_per_m2": 0.53, "shortest_distance_across_A": 2.52, "interface_dipole_eV": -1.71, "alignment": "straddling (type I), with the lower conduction edge in Sc₂Se₃ and the higher valence edge in Sc₂Se₃"}, "standard_errors": {}, "definitions": {"valence_offset_eV": "The film's valence edge less the substrate's.", "conduction_offset_eV": "The film's conduction edge less the substrate's.", "work_of_separation_J_per_m2": "The energy to part the interface into two relaxed slabs, with the film still strained.", "shortest_distance_across_A": "The shortest distance between an atom of the substrate and one of the film.", "interface_dipole_eV": "How far joining raises the film's levels against the substrate's, from where a common vacuum level puts them."}, "search": ["the learned potential PET-MAD, with D3's dispersion, relaxed 32 placings, and has a work of separation of 0.57 J/m² for this one", "Sc₂Se₃ ends, before relaxing and in one cell of its face, in ScSe₂, Sc₂Se₂ at 1.9 Å", "RbHoS₂(10-11) is made neutral by a partly filled outer plane, and ends, before relaxing and in 2 cells of its face, in Rb, S₂ at 0.8 Å, Ho₂ at 1.7 Å, S₂ at 2.6 Å", "the potential has no spin, and was given Y in place of Ho"], "other_endings": [], "bonding": "shortest distance across 2.52 Å (S–Sc, the film's atom first); contacts within 1.17 times their covalent radii and 0.7 Å of both atoms' shortest: S–Sc 2.4 per nm² at 2.52–2.62 Å, Ho–Se 1.6 per nm² at 3.00–3.37 Å, Rb–Se 5.6 per nm² at 3.22–3.83 Å", "structure": {"cell_A": [[-4.448, 6.271, 0.0], [-11.039, -12.543, 0.0], [0.0, 0.0, 57.6]], "symbols": "Sc Se Se Sc Se Se Sc Se Se Sc Sc Se Se Sc Se Se Sc Se Se Sc Sc Se Se Sc Se Se Sc Se Se Sc Sc Se Se Sc Se Se Sc Se Se Sc Sc Se Se Sc Se Se Sc Se Se Sc Sc Se Se Sc Se Se Sc Se Se Sc Sc Se Se Sc Se Se Sc Se Se Sc Sc Se Se Sc Se Se Sc Se Se Sc Sc Se Se Sc Se Se Sc Se Se Sc Sc Se Se Sc Se Se Sc Se Se Sc Sc Se Se Sc Se Se Sc Se Se Sc Sc Se Se Sc Se Se Sc Se Se Sc Rb S S Ho Ho S S Rb Rb S S Ho Ho S S Rb Rb S S Ho Ho S S Rb Rb S S Ho Ho S S Rb Rb S S Ho Ho S S Rb Rb S S Ho Ho S S Rb Rb S S Ho Ho S S Rb Rb S S Ho Ho S S Rb Rb S S Ho Ho S S Rb Rb S S Ho Ho S S Rb Rb S S Ho Ho S S Rb Rb S S Ho Ho S S Rb", "substrate_atoms": 120, "positions_from_the_learned_potential_A": [[-4.42, -3.13, 7.43], [-2.35, -1.66, 7.06], [-6.5, -4.62, 7.06], [-5.55, 3.14, 8.92], [-7.74, 1.52, 9.07], [-5.56, -1.52, 9.07], [-3.32, 0.01, 8.93], [-6.62, -4.67, 10.88], [-2.22, -1.61, 10.88], [-4.42, -3.14, 10.97], [-7.74, -3.14, 12.82], [-5.53, -1.6, 12.85], [-7.76, 1.6, 12.85], [-6.65, 0.0, 14.71], [-2.2, -1.58, 14.73], [-6.64, -4.69, 14.73], [-4.42, -3.14, 14.76], [-7.72, 1.55, 16.62], [-5.57, -1.55, 16.62], [-7.74, -3.14, 16.64], [-8.84, -6.27, 18.58], [-6.66, -4.69, 18.6], [-2.18, -1.58, 18.6], [-5.52, -6.27, 20.46], [-5.54, -1.55, 20.49], [-7.75, 1.55, 20.49], [-7.74, -3.14, 20.51], [-2.21, -1.53, 22.37], [-6.63, -4.74, 22.37], [-0.0, -0.0, 22.4], [-5.53, -6.27, 24.34], [-7.8, 1.56, 24.33], [-5.54, -1.54, 24.36], [-4.43, -3.13, 26.29], [-6.51, -4.8, 26.4], [-2.37, -1.34, 26.3], [-6.67, 0.05, 26.22], [-5.34, -1.41, 28.25], [-7.74, 1.62, 28.08], [-9.63, -0.22, 28.19], [-13.27, -9.4, 7.43], [-11.19, -7.93, 7.06], [-4.3, 1.65, 7.06], [-9.94, -9.4, 8.92], [-1.09, 1.52, 9.07], [-14.4, -7.79, 9.07], [-12.16, -6.27, 8.93], [-4.42, 1.61, 10.88], [-11.06, -7.88, 10.88], [-2.23, 3.14, 10.97], [-5.55, 3.14, 12.82], [-3.33, 4.67, 12.85], [-12.15, -10.94, 12.85], [-0.0, 0.0, 14.71], [-11.04, -7.85, 14.73], [-4.45, 1.58, 14.73], [-2.22, 3.14, 14.76], [-12.12, -10.99, 16.62], [-3.37, 4.72, 16.62], [-5.55, 3.14, 16.64], [-6.64, -0.0, 18.58], [-4.47, 1.58, 18.6], [-11.02, -7.85, 18.6], [-3.32, 0.0, 20.46], [-3.35, 4.72, 20.49], [-1.1, 1.55, 20.49], [-5.55, 3.14, 20.51], [-11.06, -7.8, 22.37], [-4.43, 1.53, 22.37], [-8.84, -6.27, 22.4], [-3.35, -0.0, 24.27], [-1.15, 1.56, 24.27], [-14.37, -7.76, 24.26], [-2.26, 3.18, 26.08], [-4.57, 1.76, 25.95], [-11.04, -7.99, 26.14], [-0.07, 0.04, 26.2], [-3.5, 4.62, 27.81], [-1.27, 1.61, 28.27], [-3.67, 0.59, 28.02], [-11.07, -3.13, 7.43], [-8.99, -1.66, 7.06], [-13.14, -4.62, 7.06], [-7.75, -3.13, 8.92], [-9.94, -4.75, 9.07], [-7.75, -7.79, 9.07], [-5.52, -6.27, 8.93], [-13.26, -4.67, 10.88], [-8.87, -1.61, 10.88], [-11.07, -3.14, 10.97], [-9.94, -9.41, 12.82], [-7.73, -7.87, 12.85], [-9.96, -4.67, 12.85], [-8.84, -6.27, 14.71], [-8.84, -1.58, 14.73], [-13.29, -4.69, 14.73], [-11.07, -3.14, 14.76], [-9.92, -4.72, 16.62], [-7.76, -7.82, 16.62], [-9.94, -9.41, 16.64], [0.0, 0.0, 18.58], [-13.31, -4.69, 18.6], [-8.82, -1.58, 18.6], [-12.16, -6.27, 20.46], [-7.74, -7.82, 20.49], [-9.94, -4.72, 20.49], [-9.94, -9.41, 20.51], [-8.86, -1.53, 22.37], [-13.27, -4.74, 22.37], [-6.64, 0.0, 22.4], [-12.13, -6.26, 24.27], [-9.92, -4.78, 24.36], [-7.66, -7.86, 24.35], [-11.0, -3.22, 26.32], [-13.26, -4.75, 26.26], [-8.75, -1.65, 26.23], [-8.74, -6.35, 26.28], [-7.47, -7.8, 28.17], [-10.09, -5.01, 28.07], [-12.23, -6.56, 27.94], [-6.38, 0.25, 50.54], [-9.42, 0.14, 49.52], [-6.78, 3.27, 49.57], [-1.81, -0.6, 48.47], [-4.64, -3.72, 48.41], [-4.57, -1.01, 47.71], [-7.29, -4.2, 47.66], [-7.83, -1.15, 46.95], [-5.0, 2.07, 47.03], [-6.66, -7.47, 45.99], [-3.88, -4.32, 45.97], [-3.76, -1.67, 45.13], [-6.52, -4.83, 45.11], [-6.32, -2.23, 44.18], [-3.56, 0.91, 44.18], [-9.59, -2.29, 43.39], [-6.83, 0.85, 43.39], [-2.89, -2.35, 42.59], [-5.65, -5.49, 42.59], [-5.5, -2.92, 41.66], [-2.74, 0.22, 41.66], [-8.1, -3.48, 40.74], [-5.34, -0.34, 40.74], [-5.85, 2.73, 39.94], [-8.61, -0.4, 39.94], [-4.67, -3.6, 39.15], [-1.91, -0.46, 39.15], [-7.27, -4.16, 38.22], [-4.51, -1.03, 38.22], [-4.35, 1.55, 37.3], [-7.11, -1.59, 37.3], [-7.63, 1.49, 36.5], [-10.39, -1.65, 36.5], [-6.45, -4.84, 35.71], [-3.69, -1.71, 35.71], [-3.46, 0.84, 34.65], [-6.25, -2.24, 34.74], [-6.1, 0.33, 33.69], [-8.84, -2.72, 33.98], [-9.45, 0.33, 32.96], [-6.68, 3.34, 32.91], [-2.47, 0.12, 32.22], [-5.57, -2.92, 32.12], [-5.73, -0.49, 31.08], [-8.31, -3.42, 31.49], [-8.3, -0.97, 30.32], [-4.58, 1.76, 30.07], [-1.85, -1.95, 29.51], [-11.9, -6.02, 50.54], [-14.94, -6.14, 49.52], [-12.3, -3.0, 49.57], [-7.32, -6.87, 48.47], [-10.16, -9.99, 48.41], [-10.09, -7.28, 47.71], [-1.77, 2.07, 47.66], [-13.35, -7.42, 46.95], [-10.52, -4.21, 47.03], [-1.14, -1.2, 45.99], [-9.39, -10.59, 45.97], [-9.28, -7.94, 45.13], [-12.03, -11.1, 45.11], [-11.84, -8.5, 44.18], [-9.08, -5.37, 44.18], [-4.07, 3.98, 43.39], [-12.35, -5.43, 43.39], [-8.41, -8.62, 42.59], [-11.17, -11.76, 42.59], [-11.01, -9.19, 41.66], [-8.26, -6.05, 41.66], [-2.58, 2.79, 40.74], [-10.86, -6.61, 40.74], [-11.37, -3.54, 39.94], [-14.13, -6.67, 39.94], [-10.19, -9.87, 39.15], [-7.43, -6.73, 39.15], [-1.75, 2.11, 38.22], [-10.03, -7.3, 38.22], [-9.87, -4.72, 37.3], [-12.63, -7.86, 37.3], [-13.15, -4.78, 36.5], [-4.87, 4.62, 36.5], [-11.97, -11.12, 35.71], [-9.21, -7.98, 35.71], [-9.0, -5.37, 34.83], [-11.78, -8.57, 34.77], [-11.62, -5.93, 34.0], [-3.3, 3.42, 33.64], [-14.76, -6.04, 32.88], [-12.13, -2.75, 33.27], [-8.11, -6.01, 32.3], [-10.84, -9.21, 32.29], [-10.65, -6.42, 31.61], [-2.26, 2.65, 31.24], [-12.82, -7.16, 30.32], [-10.76, -3.92, 30.94], [-9.3, -10.06, 29.56]], "relaxed_positions_A": [[-4.42, -3.13, 7.43], [-2.35, -1.66, 7.06], [-6.5, -4.62, 7.06], [-5.55, 3.14, 8.92], [-7.74, 1.52, 9.07], [-5.56, -1.52, 9.07], [-3.32, 0.01, 8.93], [-6.62, -4.67, 10.88], [-2.22, -1.61, 10.88], [-4.42, -3.14, 10.97], [-7.74, -3.14, 12.82], [-5.53, -1.6, 12.85], [-7.76, 1.6, 12.85], [-6.65, 0.0, 14.71], [-2.2, -1.58, 14.73], [-6.64, -4.69, 14.73], [-4.42, -3.14, 14.76], [-7.72, 1.55, 16.62], [-5.57, -1.55, 16.62], [-7.74, -3.14, 16.64], [-8.84, -6.27, 18.58], [-6.66, -4.69, 18.6], [-2.18, -1.58, 18.6], [-5.52, -6.27, 20.46], [-5.54, -1.55, 20.49], [-7.75, 1.55, 20.49], [-7.74, -3.14, 20.51], [-2.21, -1.53, 22.37], [-6.63, -4.74, 22.37], [0.0, 0.0, 22.4], [-5.52, -6.28, 24.35], [-7.79, 1.56, 24.34], [-5.55, -1.54, 24.36], [-4.43, -3.12, 26.3], [-6.51, -4.81, 26.41], [-2.37, -1.34, 26.32], [-6.67, 0.04, 26.23], [-5.34, -1.41, 28.26], [-7.74, 1.62, 28.08], [-9.63, -0.24, 28.2], [-13.27, -9.4, 7.43], [-11.19, -7.93, 7.06], [-4.3, 1.65, 7.06], [-9.94, -9.4, 8.92], [-1.09, 1.52, 9.07], [-14.4, -7.79, 9.07], [-12.16, -6.27, 8.93], [-4.42, 1.61, 10.88], [-11.06, -7.88, 10.88], [-2.23, 3.14, 10.97], [-5.55, 3.14, 12.82], [-3.33, 4.67, 12.85], [-12.15, -10.94, 12.85], [0.0, 0.0, 14.71], [-11.04, -7.85, 14.73], [-4.45, 1.58, 14.73], [-2.22, 3.14, 14.76], [-12.12, -10.99, 16.62], [-3.37, 4.72, 16.62], [-5.55, 3.14, 16.64], [-6.64, 0.0, 18.58], [-4.47, 1.58, 18.6], [-11.02, -7.85, 18.6], [-3.32, 0.0, 20.46], [-3.35, 4.72, 20.49], [-1.1, 1.55, 20.49], [-5.55, 3.14, 20.51], [-11.06, -7.8, 22.37], [-4.43, 1.53, 22.37], [-8.84, -6.27, 22.4], [-3.35, -0.0, 24.28], [-1.15, 1.55, 24.27], [-14.37, -7.75, 24.27], [-2.25, 3.18, 26.07], [-4.57, 1.75, 25.96], [-11.03, -7.99, 26.14], [-0.07, 0.05, 26.21], [-3.48, 4.62, 27.82], [-1.27, 1.61, 28.25], [-3.66, 0.59, 28.02], [-11.07, -3.13, 7.43], [-8.99, -1.66, 7.06], [-13.14, -4.62, 7.06], [-7.75, -3.13, 8.92], [-9.94, -4.75, 9.07], [-7.75, -7.79, 9.07], [-5.52, -6.27, 8.93], [-13.26, -4.67, 10.88], [-8.87, -1.61, 10.88], [-11.07, -3.14, 10.97], [-9.94, -9.41, 12.82], [-7.73, -7.87, 12.85], [-9.96, -4.67, 12.85], [-8.84, -6.27, 14.71], [-8.84, -1.58, 14.73], [-13.29, -4.69, 14.73], [-11.07, -3.14, 14.76], [-9.92, -4.72, 16.62], [-7.76, -7.82, 16.62], [-9.94, -9.41, 16.64], [0.0, 0.0, 18.58], [-13.31, -4.69, 18.6], [-8.82, -1.58, 18.6], [-12.16, -6.27, 20.46], [-7.74, -7.82, 20.49], [-9.94, -4.72, 20.49], [-9.94, -9.41, 20.51], [-8.86, -1.53, 22.37], [-13.27, -4.74, 22.37], [-6.64, 0.0, 22.4], [-12.14, -6.26, 24.27], [-9.92, -4.79, 24.37], [-7.66, -7.86, 24.35], [-10.99, -3.24, 26.31], [-13.26, -4.76, 26.28], [-8.75, -1.66, 26.23], [-8.73, -6.36, 26.29], [-7.46, -7.81, 28.17], [-10.08, -5.01, 28.07], [-12.22, -6.56, 27.95], [-6.4, 0.27, 50.51], [-9.44, 0.16, 49.48], [-6.79, 3.29, 49.53], [-1.82, -0.58, 48.44], [-4.66, -3.7, 48.37], [-4.59, -0.98, 47.68], [-7.31, -4.18, 47.63], [-7.85, -1.13, 46.92], [-5.02, 2.09, 47.0], [-6.67, -7.44, 45.95], [-3.89, -4.3, 45.94], [-3.78, -1.65, 45.09], [-6.53, -4.8, 45.08], [-6.33, -2.21, 44.15], [-3.57, 0.93, 44.15], [-9.61, -2.27, 43.35], [-6.85, 0.87, 43.35], [-2.91, -2.33, 42.56], [-5.67, -5.46, 42.56], [-5.51, -2.89, 41.63], [-2.75, 0.24, 41.63], [-8.11, -3.45, 40.71], [-5.35, -0.32, 40.71], [-5.86, 2.76, 39.91], [-8.62, -0.38, 39.91], [-4.69, -3.57, 39.12], [-1.93, -0.44, 39.12], [-7.29, -4.14, 38.19], [-4.53, -1.0, 38.19], [-4.37, 1.57, 37.26], [-7.13, -1.56, 37.26], [-7.64, 1.51, 36.47], [-10.4, -1.62, 36.47], [-6.47, -4.82, 35.67], [-3.71, -1.68, 35.67], [-3.47, 0.86, 34.65], [-6.26, -2.22, 34.73], [-6.09, 0.33, 33.67], [-8.85, -2.72, 33.98], [-9.46, 0.34, 32.95], [-6.69, 3.35, 32.92], [-2.44, 0.15, 32.25], [-5.59, -2.91, 32.12], [-5.77, -0.49, 31.08], [-8.32, -3.42, 31.52], [-8.3, -0.99, 30.33], [-4.56, 1.73, 30.09], [-1.81, -1.96, 29.54], [-11.92, -6.0, 50.51], [-14.96, -6.11, 49.48], [-12.31, -2.98, 49.53], [-7.34, -6.85, 48.44], [-10.18, -9.97, 48.37], [-10.11, -7.25, 47.68], [-1.79, 2.09, 47.63], [-13.37, -7.4, 46.92], [-10.54, -4.18, 47.0], [-1.15, -1.17, 45.95], [-9.41, -10.57, 45.94], [-9.3, -7.92, 45.09], [-12.05, -11.07, 45.08], [-11.85, -8.48, 44.15], [-9.09, -5.34, 44.15], [-4.09, 4.01, 43.35], [-12.37, -5.4, 43.35], [-8.43, -8.6, 42.56], [-11.19, -11.73, 42.56], [-11.03, -9.16, 41.63], [-8.27, -6.03, 41.63], [-2.59, 2.82, 40.71], [-10.87, -6.59, 40.71], [-11.38, -3.51, 39.91], [-14.14, -6.65, 39.91], [-10.21, -9.85, 39.12], [-7.45, -6.71, 39.12], [-1.77, 2.13, 38.19], [-10.05, -7.28, 38.19], [-9.89, -4.7, 37.26], [-12.65, -7.83, 37.26], [-13.16, -4.76, 36.47], [-4.88, 4.65, 36.47], [-11.98, -11.09, 35.67], [-9.22, -7.96, 35.67], [-9.0, -5.36, 34.83], [-11.78, -8.55, 34.77], [-11.61, -5.92, 34.0], [-3.3, 3.43, 33.65], [-14.75, -6.02, 32.87], [-12.13, -2.74, 33.25], [-8.13, -6.0, 32.3], [-10.85, -9.19, 32.3], [-10.67, -6.4, 31.63], [-2.27, 2.66, 31.29], [-12.82, -7.15, 30.33], [-10.75, -3.93, 30.95], [-9.31, -10.05, 29.58]], "largest_force_eV_per_A": 0.061}, "notes_on_the_results": {"warnings": ["In the slab of RbHoS₂, the elements' potentials have shifted from the bulk's by amounts that differ by 0.42 eV, and their mean places its edges.", "RbHoS₂'s bare levels, and so the dipole, are those of its partly filled plane, and may be far from a real surface's. So may the line-up, where the crystals hardly bond.", "The joined cell has rearranged, moving an atom of Rb in RbHoS₂ by 3.1 Å, and another search could end elsewhere."]}, "run_times": ["structure search with the learned potential PET-MAD and D3 (216 atoms): 338 s on 16 vCPUs (AMD EPYC).", "r²SCAN+rVV10 potentials and edges of a bulk crystal in our DFT code, 2 runs (4 to 20 atoms): 5 to 9 s each on 16 vCPUs (AMD EPYC).", "HSE06 band edges of a bulk crystal in our DFT code (20 atoms): 35 s on 60 vCPUs (AMD EPYC).", "HSE06 band edges of a bulk crystal in our DFT code (4 atoms): 28 s on 16 vCPUs (Intel Xeon).", "r²SCAN+rVV10 relaxation of a slab in our DFT code, 3 runs (96 to 216 atoms): 73 to 567 s each on 16 vCPUs (AMD EPYC).", "r²SCAN+rVV10 single point of a slab in our DFT code (216 atoms): 408 s on 60 vCPUs (Intel Xeon).", "r²SCAN+rVV10 single point of a slab in our DFT code, 2 runs (96 to 120 atoms): 56 to 167 s each on 16 vCPUs (AMD EPYC)."]}